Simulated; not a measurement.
{"reaction": "GaHF2 + AlH3 → GaH2F + AlH2F", "what": "Exchange of ligands in the gas: F on Ga changes places with H on the Al of AlH3.", "about": "One reaction of two uncharged molecules in the gas. The first is a precursor for atomic layer or chemical vapour deposition, a fragment of one or the product of its earlier exchanges, and the other a co-reactant, etchant, by-product or radical that it may meet. Such reactions run where doses overlap, and are only analogues of those on a surface. The reaction was listed by rule, so the same pair may react faster in another way, and its molecules may never have been made. Each is taken as a monomer, though some, such as BH3 and many of Al's, dimerise. Formulas show which atoms are joined, and no multiple bonds.", "method": {"program": "PySCF 2.15.1, in Gaussian basis sets with density fitting. Elements beyond Kr have scalar-relativistic core potentials, and lighter ones no relativity.", "search": "The learned potential OrbMol-v2 searched each molecule's shapes, conformers and spins. It sought the path from random guesses with the bonds half made, and by drawing the free molecules together, and followed each saddle down on both sides. Isomers of one complex are taken to interconvert freely.", "structures": "The lowest few forms of each molecule and the lowest path's saddles were relaxed in ωB97X-D3(BJ), in def2-TZVP with def2-SVP on C and H. So were that path's intermediates, and the reactants' complex and the deepest one where the potential binds them by over 34 kJ/mol, in one whole spin. That functional also gave the harmonic vibrations (by finite differences), the dipoles, the Mayer bond orders and the Hirshfeld charges, whose free atoms are spherical, spin-restricted Hartree–Fock ones.", "energies": "Single points on those structures in def2-TZVPD, with no counterpoise correction. ωB97M-V is the main method, and each molecule has the spin that is lowest in it. Open shells are unrestricted, and so is a singlet saddle, pair's complex or molecule with a partly filled d shell, where ωB97X-D3(BJ) finds that lower. Those states were tested for stability only in that functional, from which the others start. The d⁰ molecules of Cr, Ru and Os were tested too, unless a doubt says otherwise, but are taken as open shells only where all four functionals prefer that by 8 kJ/mol or more, since exact exchange favours it. Other singlet molecules are restricted and untested. r²SCAN has no exact exchange, and usually puts barriers too low. Spin–orbit coupling is left out, but for the levels of free O, OH and halogen atoms, which are from separate first-order PBE0 runs in our DFT code.", "CCSD(T)": "On restricted Hartree–Fock orbitals with a frozen core, in def2-TZVPP, plus MP2's change on going to def2-QZVPP. It isn't extrapolated to a complete basis. Transition metals' outer s and p shells, and the d shells of Ga to Br and In to I, are correlated in these valence bases with no counterpoise correction, which overbinds their saddles and complexes (by up to 26 kJ/mol, or 39%, in a few tests in MP2).", "thermal_terms": "Ideal gases at 1 bar, of rigid rotors with unscaled harmonic vibrations, each in one conformer. The entropy of modes under about 100 cm⁻¹ is damped by Grimme's formula. All the methods share these terms.", "rates": "Transition-state theory from the free reactants over each saddle, with Eckart's tunnelling. That is in series with their meeting, as hard spheres 5 Å across, and with the products' parting, by detailed balance with such a meeting (or for a single product, with its falling apart at kT/h). They're forward rates, in the limit of high pressure, with any complex in a steady state. An error of 10 kJ/mol changes one eightfold at 300 °C. The shared entropies' error can be tenfold too, and isn't in the spread."}, "known_errors": ["Against measurements on small molecules, ωB97M-V missed three of our five marks. Its reaction enthalpies are off by 7 kJ/mol on average (8%) in 27 cases with no transition metal, which passed, and by 20 (24%) in 14 with one, which missed. Its 16 rates of abstraction are off threefold on average, which passed. Its 12 other rates are off twentyfold, and their changes between like cases by 106%, which missed. The worst are its only two of transition metals: Ti(NMe2)4 with NH3 is ten million times too slow, for no known reason, and Fe(CO)4 with H2, which changes spin, 20,000 times too fast. Its 20 activation energies are off by 7 kJ/mol (42%), which missed. In that order CCSD(T), which lacks that Ti case, is off by 6%, 16%, elevenfold, eightfold and 21%. Four more cases have no calculated rate. Nearly all the rates are of silanes and germanes, and none is of Mo, W, Ru, Rh or Ir, nor of an exchange between centres, a silylation, an addition to an oxo or a transfer of O.", "In 47 random cases with a rate, most of them small, a separate search from other random starts gave one over ten times higher in 1 (2%), by 300,000 times, and over ten times lower in 2.", "DFT refines only the potential's lowest saddle for a stage, unless that fails. "], "molecules": {"GaHF2": {"spin": "singlet", "reacting_bonds": ["Ga–F 1.74 Å, order 1.01"], "charges_e": ["Ga +0.68"], "dipole_D": 2.55, "symmetry_number": 2}, "AlH3": {"spin": "singlet", "reacting_bonds": ["Al–H 1.59 Å, order 0.95"], "charges_e": ["Al +0.49"], "dipole_D": 0.0, "symmetry_number": 6}, "GaH2F": {"spin": "singlet", "reacting_bonds": ["Ga–H 1.55 Å, order 0.96"], "charges_e": ["Ga +0.54"], "dipole_D": 2.26, "symmetry_number": 2}, "AlH2F": {"spin": "singlet", "reacting_bonds": ["Al–F 1.66 Å, order 1.08"], "charges_e": ["Al +0.61"], "dipole_D": 1.37, "symmetry_number": 2}}, "reaction_enthalpy_at_298_K_kJ_mol": {"ωB97M-V": -101.2, "PW6B95-D3(BJ)": -99.9, "PBE0-D3(BJ)": -98.2, "r²SCAN-D4": -99.7, "CCSD(T)": -102.0, "range": "3.8 kJ/mol, 4% of their mean size", "signs": "agree"}, "of_which_zero_point_kJ_mol": 2.8, "reaction_entropy_at_298_K_J_mol_K": 9.2, "ωB97M-V_reaction_free_energy_at_1_bar_kJ_mol": {"100 °C": -104.6, "200 °C": -105.5, "300 °C": -106.3, "400 °C": -107.1}, "paths": [{"whole_spin": "singlet", "tries": 64, "path": "The lowest found. A lower one may exist.", "stages": [{"no_barrier": "On the potential the free reactants can fall together into the products' complex with no barrier. ωB97X-D3(BJ) single points at 25 places on that approach, from +0 to -205 kJ/mol over those molecules in their lowest spins, show none over 4 kJ/mol, though one between two of them wouldn't show, and that functional and basis tend to bind more than ωB97M-V does."}], "lowest_complexes_found": [{"what": "the products' complex", "enthalpy_over_the_free_reactants_at_298_K_kJ_mol": {"ωB97M-V": -281.1, "PW6B95-D3(BJ)": -283.4, "PBE0-D3(BJ)": -281.8, "r²SCAN-D4": -292.8, "range": "11.7 kJ/mol, 4% of their mean size", "signs": "agree"}, "entropy_at_298_K_J_mol_K": -141.7, "parting": ["Ga–F 3.70 Å, order 0.00", "Al–H 3.61 Å, order 0.00"], "forming": ["Ga–H 1.55 Å, order 0.96", "Al–F 1.65 Å, order 1.09"], "other_bonds_between_the_two": ["Ga–Al 2.72 Å, order 0.20", "Ga–H 1.72 Å, order 0.51", "F–Al 1.76 Å, order 0.71"], "charge_on_the_first_reactants_atoms_e": -0.18}, {"what": "the reactants' complex", "enthalpy_over_the_free_reactants_at_298_K_kJ_mol": {"ωB97M-V": -77.6, "PW6B95-D3(BJ)": -85.8, "PBE0-D3(BJ)": -90.6, "r²SCAN-D4": -95.5, "range": "17.9 kJ/mol, 20% of their mean size", "signs": "agree"}, "entropy_at_298_K_J_mol_K": -146.9, "parting": ["Ga–F 1.75 Å, order 1.01", "Al–H 1.78 Å, order 0.46"], "forming": ["Ga–H 1.71 Å, order 0.47", "Al–F 3.74 Å, order 0.00"], "other_bonds_between_the_two": ["Ga–Al 2.54 Å, order 0.36", "H–Al 1.78 Å, order 0.46"], "charge_on_the_first_reactants_atoms_e": -0.09}]}], "rates": {"no_saddle": "The methods enter only by the reaction's free energy, so their agreement says nothing of the rate's error.", "°C": [100, 200, 300, 400], "log10_rate_constant_cm3_per_molecule_and_s": {"hard spheres": [-9.3, -9.3, -9.2, -9.2]}, "ωB97M-V_log10_chance_per_collision": [0.0, 0.0, 0.0, 0.0], "ωB97M-V_limited_at_300_°C_by": "the reactants' meeting, so this is only a ceiling, and the need to line up can make the real rate far lower"}, "doubts": ["Some of these results are doubtful; see the notes after them."], "notes_on_the_results": {"doubts": ["At 100 °C and 1 bar a complex's free energy in ωB97M-V is 123 kJ/mol under both the free reactants' and the products'. So once collisions have cooled it the pair can be held there, and the products may come far more slowly than this rate, which counts only free reactants."]}, "run_times": ["search over shapes, conformers and spins, with the learned potential OrbMol-v2, 4 runs (4 atoms): 10 to 16 s each on 4 vCPUs (AMD EPYC, Intel Xeon).", "ωB97X-D3(BJ) relaxations and vibrations, and single points in four functionals, in PySCF, 4 runs (4 atoms): 15 to 55 s each on 4 vCPUs (AMD EPYC, Intel Xeon).", "search for a reaction's path, with the learned potential OrbMol-v2 (8 atoms): 133 s on 16 vCPUs (AMD EPYC).", "ωB97X-D3(BJ) single points along a path, in PySCF (8 atoms): 117 s on 8 vCPUs (AMD EPYC).", "ωB97X-D3(BJ) relaxation of a complex, its vibrations, and single points in four functionals, in PySCF, 2 runs (8 atoms): 144 to 228 s each on 8 vCPUs (AMD EPYC).", "CCSD(T) in a triple-zeta basis, and MP2 in that and a quadruple-zeta one, in PySCF, 4 runs (4 atoms): 7 to 51 s each on 4 vCPUs (AMD EPYC)."]}